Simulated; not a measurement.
{"material": "Pm-3m Ti₃InN(100) on F-43m GaP(110)", "family": "metals on semiconductors and insulators", "design": {"substrate": "GaP", "film": "Ti3InN", "fit": 1}, "method": "One abrupt interface between two stoichiometric slabs in vacuum, at 0 K, with the film strained to the substrate. Indices are on the axes of each space group's standard setting. Each crystal was relaxed beforehand in r²SCAN+rVV10 in VASP. The learned potential PET-MAD ranked its faces and endings, and with D3 chose the arrangement, and but for magnetic metals and some other magnets set the film's thinning and inner displacements and each slab's far face, which DFT holds as they are. r²SCAN+rVV10 in our DFT code (PAW, 480 eV, dipole correction) relaxed up to 6 Å on each side of the interface, and the same atoms of each slab alone, for up to three pairs of endings. The values are those of the pair with the highest work of separation less the cost of its two cuts, which is the potential's less what the bare slabs gain in DFT. Band edges are those of the unstrained bulk crystals in HSE06, plus any spin–orbit shift from r²SCAN in VASP, lined up by the atoms' potentials in each slab's middle, and followed to the interface along any field there.", "check_against_measurements": {"summary": "The barriers were compared with published measurements on 249 pairs, whatever face was measured and with a pair's two barriers related by its measured gap, and were 0.45 eV off for electrons and 0.53 for holes (root mean square), with the largest misses on wide gaps. Their differences between two substrates under one metal beat predicting none, though for electrons only narrowly without the gaps of over 5 eV, but those between two metals on one substrate didn't: they were 0.44 eV off against 0.38, though 70% of those measured at 0.2 eV or more had the right sign. The works were compared with those of 62 pairs, mostly from liquid drops on ceramics or glass and then raised by 28% (the median by which the solid metals' calculated surface energies exceed their liquids' measured surface tensions), and were 0.76 J/m² too high on average, most of all on nitrides, SiC and diamond, and their differences were worse than predicting none (1.04 against 0.54 J/m²). The dipole is unchecked. Where two metals' barriers were calculated to differ by 0.65 eV or more, the measured difference was typically a third of that, so a ranking of metals is the calculation's, and may not hold in real contacts. The 25 electron barriers that were calculated at 0.6 eV or less, with 1.5 eV or more for holes, were 0.5 eV too low on average. About a fifth of the library was added after this comparison: most of its magnets, ordered alloys and semimetals, every crystal of over 24 atoms, and those with Pr, Nd or a noble gas. Eleven electron barriers with those metals, seven of them Cr's, were then 0.77 eV off, or 0.43 without Cr on BN, which was 2.2 eV too low. Three more were stopped unfinished.", "properties": {"electron barrier": {"bar": "missed, with an error in a change of substrate of 0.63 eV, against a bar of 0.40 and 1.31 for predicting no change", "least_change_taken_as_resolved": "0.65 eV"}, "hole barrier": {"bar": "missed, with an error in a change of substrate of 0.80 eV, against a bar of 0.40 and 1.71 for predicting no change", "least_change_taken_as_resolved": "0.8 eV"}}, "failed": {"a barrier's change between two metals on one substrate": "an error of 0.44 eV, against a bar of 0.40 and 0.38 for predicting no change", "work of separation": "an error in a change of 1.04 J/m², against a bar of 0.45 and 0.54 for predicting no change"}}, "warnings": ["Nothing tests whether the two crystals would react, or whether this interface could be grown. Other faces, endings or oxygen contents can give very different values."], "caution": "Some of these results are doubtful; see the notes after them.", "substrate": {"formula": "GaP", "space_group": "F-43m", "lattice_lengths_A": [5.434, 5.434, 5.434], "face": "(110)", "cells_in_the_ending": 1, "outer_planes_before_relaxing": "GaP, GaP at 1.9 Å", "hse06_gap_eV": 2.21, "r2scan_rvv10_gap_without_spin_orbit_coupling_eV": 1.79, "spin_orbit_coupling_included": true, "bare_ionisation_energy_eV": 5.75, "bare_electron_affinity_eV": 3.53}, "film": {"formula": "Ti3InN", "space_group": "Pm-3m", "lattice_lengths_A": [4.179, 4.179, 4.179], "face": "(100)", "cells_in_the_ending": 1, "outer_planes_before_relaxing": "Ti₂N, TiIn at 2.1 Å", "note": "The lattice lengths are the unstrained crystal's, and the bare levels the strained film's.", "bare_work_function_eV": 3.66}, "fit": "6 cells of Ti₃InN(100) on 5 of GaP(110), with [012] along [1-11], in 104.4 Å² and 190 atoms; the film is strained by +2.8% and −3.1% in the plane and +0.4% along its normal", "values": {"electron_barrier_eV": 1.27, "hole_barrier_eV": 0.94, "work_of_separation_J_per_m2": 2.1, "shortest_distance_across_A": 2.41, "interface_dipole_eV": -1.14}, "standard_errors": {}, "definitions": {"electron_barrier_eV": "The substrate's conduction edge less the Fermi level.", "hole_barrier_eV": "The Fermi level less the substrate's valence edge.", "work_of_separation_J_per_m2": "The energy to part the interface into two relaxed slabs, with the film still strained.", "shortest_distance_across_A": "The shortest distance between an atom of the substrate and one of the film.", "interface_dipole_eV": "How far joining raises the film's levels against the substrate's, from where a common vacuum level puts them."}, "search": ["the learned potential PET-MAD, with D3's dispersion, relaxed 32 placings of 2 pairs of endings, and has a work of separation of 2.39 J/m² for this one", "GaP ends, before relaxing and in one cell of its face, in GaP, GaP at 1.9 Å", "Ti₃InN ends, before relaxing and in one cell of its face, in Ti₂N, TiIn at 2.1 Å"], "other_endings": ["in the same DFT with Ti₃InN ending in TiIn, Ti₂N at 2.1 Å, which ranks 0.58 J/m² behind: electron barrier 1.26 eV, hole barrier 0.95 eV, dipole −0.45 eV and work of separation 1.46 J/m² (its joined cell's furthest atom, of P, moved 0.34 Å)"], "bonding": "shortest distance across 2.41 Å (Ti–P, the film's atom first); contacts within 1.17 times their covalent radii and 0.7 Å of both atoms' shortest: Ti–P 17.2 per nm² at 2.41–3.02 Å, Ti–Ga 16.3 per nm² at 2.57–3.27 Å", "structure": {"cell_A": [[-7.685, 5.434, 0.0], [-3.843, -10.869, 0.0], [0.0, 0.0, 44.8]], "symbols": "Ga P Ga P Ga P Ga P Ga P Ga P Ga P Ga P Ga P Ga P Ga P Ga P Ga P Ga P Ga P Ga P Ga P Ga P Ga P Ga P Ga P Ga P Ga P Ga P Ga P Ga P Ga P Ga P Ga P Ga P Ga P Ga P Ga P Ga P Ga P Ga P Ga P Ga P Ga P Ga P Ga P Ga P Ga P Ga P Ga P Ga P Ga P Ga P Ga P Ga P Ti In Ti Ti N Ti In Ti Ti N Ti In Ti Ti N Ti In Ti Ti N Ti In Ti Ti N Ti In Ti Ti N Ti In Ti Ti N Ti In Ti Ti N Ti In Ti Ti N Ti In Ti Ti N Ti In Ti Ti N Ti In Ti Ti N Ti In Ti Ti N Ti In Ti Ti N Ti In Ti Ti N Ti In Ti Ti N Ti In Ti Ti N Ti In Ti Ti N", "substrate_atoms": 100, "positions_from_the_learned_potential_A": [[-5.77, -3.1, 7.83], [-7.69, -4.23, 7.23], [-7.69, -5.43, 9.28], [-5.77, -1.36, 9.37], [-5.76, -2.73, 11.3], [-7.69, -4.1, 11.26], [-7.69, -5.43, 13.19], [-5.76, -1.36, 13.19], [-5.76, -2.72, 15.12], [-7.69, -4.08, 15.12], [-7.69, -5.43, 17.04], [-5.76, -1.36, 17.04], [-5.76, -2.72, 18.96], [-7.69, -4.08, 18.96], [-7.69, -5.5, 20.8], [-5.76, -1.36, 20.85], [-5.75, -2.71, 22.75], [-7.62, -4.13, 22.66], [-7.58, -5.29, 24.63], [-5.84, -1.25, 24.65], [-5.77, 2.34, 7.83], [-7.69, 1.2, 7.23], [-7.69, 0.0, 9.28], [-9.61, -6.79, 9.37], [-5.76, 2.7, 11.3], [-7.69, 1.34, 11.26], [-7.69, 0.0, 13.19], [-5.76, 4.08, 13.19], [-5.76, 2.72, 15.12], [-7.69, 1.36, 15.12], [-7.69, 0.0, 17.04], [-5.76, 4.08, 17.04], [-5.76, 2.72, 18.96], [-7.69, 1.36, 18.96], [-7.73, -0.1, 20.77], [-5.79, 4.05, 20.99], [-5.86, 2.59, 22.9], [-7.79, 1.31, 22.58], [-8.0, 0.16, 24.61], [-6.37, 2.83, 25.3], [-1.93, -3.1, 7.83], [-3.85, -4.23, 7.23], [-3.84, -5.43, 9.28], [-1.92, -1.36, 9.37], [-1.92, -2.73, 11.3], [-3.84, -4.1, 11.26], [-3.84, -5.43, 13.19], [-1.92, -1.36, 13.19], [-1.92, -2.72, 15.12], [-3.84, -4.08, 15.12], [-3.84, -5.43, 17.04], [-1.92, -1.36, 17.04], [-1.92, -2.72, 18.96], [-3.84, -4.08, 18.96], [-3.8, -5.43, 20.91], [-1.91, -1.26, 20.79], [-1.91, -2.62, 22.63], [-3.79, -4.0, 22.82], [-3.14, -4.51, 25.04], [-1.93, -1.64, 24.78], [-5.77, -8.53, 7.83], [-3.85, 1.2, 7.23], [-3.84, 0.0, 9.28], [-5.77, -6.79, 9.37], [-5.76, -8.17, 11.3], [-3.84, 1.34, 11.26], [-3.84, 0.0, 13.19], [-5.76, -6.79, 13.19], [-5.76, -8.15, 15.12], [-3.84, 1.36, 15.12], [-3.84, 0.0, 17.04], [-5.76, -6.79, 17.04], [-5.76, -8.15, 18.96], [-3.84, 1.36, 18.96], [-3.87, 0.02, 20.84], [-5.74, -6.76, 20.84], [-5.79, -8.08, 22.76], [-3.84, 1.37, 22.74], [-3.87, 0.03, 24.65], [-6.08, -6.97, 24.84], [-9.61, -3.1, 7.83], [-3.85, -9.67, 7.23], [-3.84, -10.87, 9.28], [-9.61, -1.36, 9.37], [-9.61, -2.73, 11.3], [-3.84, -9.53, 11.26], [0.0, 0.0, 13.19], [-9.61, -1.36, 13.19], [-9.61, -2.72, 15.12], [-3.84, -9.51, 15.12], [0.0, 0.0, 17.04], [-9.61, -1.36, 17.04], [-9.61, -2.72, 18.96], [-3.84, -9.51, 18.96], [-11.51, -5.38, 20.92], [-9.63, -1.44, 20.99], [-9.52, -2.83, 22.99], [-3.89, -9.46, 22.9], [-4.69, -10.01, 25.06], [-8.92, -2.53, 25.39], [-7.7, 0.15, 37.38], [-4.81, -0.76, 37.57], [-5.78, 1.05, 35.44], [-6.73, -1.66, 35.43], [-7.7, 0.15, 35.33], [-7.7, 0.15, 33.29], [-4.81, -0.76, 33.29], [-5.78, 1.04, 31.21], [-6.73, -1.65, 31.18], [-7.7, 0.14, 31.18], [-7.73, 0.2, 29.09], [-4.8, -0.76, 29.04], [-5.56, 0.94, 26.68], [-6.87, -1.7, 26.75], [-7.63, 0.17, 27.11], [-9.62, -5.29, 37.38], [-6.73, -6.19, 37.57], [-7.7, -4.38, 35.44], [-8.66, -7.09, 35.43], [-9.62, -5.29, 35.33], [-9.62, -5.29, 33.29], [-6.73, -6.19, 33.29], [-7.68, -4.38, 31.2], [-8.65, -7.1, 31.23], [-9.6, -5.27, 31.22], [-9.6, -5.35, 29.16], [-6.74, -6.17, 29.07], [-7.87, -4.23, 26.91], [-8.39, -7.0, 26.62], [-9.63, -5.34, 27.17], [-3.85, -7.1, 37.38], [-8.65, -2.57, 37.57], [-9.62, -0.76, 35.44], [-10.58, -3.47, 35.43], [-3.86, -7.1, 35.33], [-3.85, -7.1, 33.29], [-8.66, -2.57, 33.29], [-9.64, -0.74, 31.21], [-10.58, -3.46, 31.22], [-3.87, -7.09, 31.22], [-3.89, -7.04, 29.16], [-8.7, -2.54, 29.14], [-9.72, -0.66, 26.76], [-10.62, -3.52, 26.87], [-3.87, -7.09, 27.16], [-5.77, -3.47, 37.38], [-2.89, -4.38, 37.57], [-3.85, -2.57, 35.44], [-4.81, -5.28, 35.43], [-5.78, -3.47, 35.33], [-5.77, -3.48, 33.29], [-2.89, -4.38, 33.29], [-3.85, -2.58, 31.19], [-4.82, -5.26, 31.21], [-5.78, -3.46, 31.17], [-5.75, -3.46, 29.07], [-2.91, -4.36, 29.03], [-3.93, -2.38, 26.62], [-5.04, -5.38, 26.65], [-5.85, -3.48, 27.07], [-1.93, -1.66, 37.38], [-6.73, 2.86, 37.57], [-7.7, 4.68, 35.44], [-8.66, 1.96, 35.43], [-1.93, -1.66, 35.33], [-1.93, -1.66, 33.29], [-6.73, 2.87, 33.29], [-7.67, 4.66, 31.23], [-8.66, 1.95, 31.24], [-1.93, -1.66, 31.25], [-1.86, -1.74, 29.2], [-6.7, 2.84, 29.1], [-7.56, 4.49, 26.75], [-8.62, 2.03, 26.63], [-1.88, -1.68, 27.3], [-3.85, 1.96, 37.38], [-4.81, -9.82, 37.57], [-5.78, -8.01, 35.44], [-2.89, 0.15, 35.43], [-3.86, 1.96, 35.33], [-3.85, 1.96, 33.29], [-4.81, -9.81, 33.29], [-5.79, -7.99, 31.2], [-2.89, 0.14, 31.19], [-3.86, 1.95, 31.21], [-3.87, 1.99, 29.14], [-4.77, -9.83, 29.14], [-5.69, -8.1, 26.86], [-2.7, 0.18, 26.92], [-3.75, 1.99, 27.16]], "relaxed_positions_A": [[-5.77, -3.1, 7.83], [-7.69, -4.23, 7.23], [-7.69, -5.43, 9.28], [-5.77, -1.36, 9.37], [-5.76, -2.73, 11.3], [-7.69, -4.1, 11.26], [-7.69, -5.43, 13.19], [-5.76, -1.36, 13.19], [-5.76, -2.72, 15.12], [-7.69, -4.08, 15.12], [-7.69, -5.43, 17.04], [-5.76, -1.36, 17.04], [-5.76, -2.72, 18.96], [-7.69, -4.08, 18.96], [-7.69, -5.5, 20.82], [-5.75, -1.37, 20.86], [-5.76, -2.68, 22.8], [-7.63, -4.13, 22.69], [-7.62, -5.33, 24.65], [-5.78, -1.2, 24.69], [-5.77, 2.34, 7.83], [-7.69, 1.2, 7.23], [-7.69, 0.0, 9.28], [-9.61, -6.79, 9.37], [-5.76, 2.7, 11.3], [-7.69, 1.34, 11.26], [-7.69, 0.0, 13.19], [-5.76, 4.08, 13.19], [-5.76, 2.72, 15.12], [-7.69, 1.36, 15.12], [-7.69, 0.0, 17.04], [-5.76, 4.08, 17.04], [-5.76, 2.72, 18.96], [-7.69, 1.36, 18.96], [-7.73, -0.12, 20.77], [-5.79, 4.04, 20.98], [-5.86, 2.57, 22.9], [-7.78, 1.27, 22.59], [-8.02, 0.16, 24.64], [-6.37, 2.84, 25.27], [-1.93, -3.1, 7.83], [-3.85, -4.23, 7.23], [-3.84, -5.43, 9.28], [-1.92, -1.36, 9.37], [-1.92, -2.73, 11.3], [-3.84, -4.1, 11.26], [-3.84, -5.43, 13.19], [-1.92, -1.36, 13.19], [-1.92, -2.72, 15.12], [-3.84, -4.08, 15.12], [-3.84, -5.43, 17.04], [-1.92, -1.36, 17.04], [-1.92, -2.72, 18.96], [-3.84, -4.08, 18.96], [-3.8, -5.42, 20.92], [-1.9, -1.27, 20.79], [-1.89, -2.63, 22.64], [-3.78, -3.99, 22.83], [-3.15, -4.48, 25.07], [-1.88, -1.66, 24.81], [-5.77, -8.53, 7.83], [-3.85, 1.2, 7.23], [-3.84, 0.0, 9.28], [-5.77, -6.79, 9.37], [-5.76, -8.17, 11.3], [-3.84, 1.34, 11.26], [-3.84, 0.0, 13.19], [-5.76, -6.79, 13.19], [-5.76, -8.15, 15.12], [-3.84, 1.36, 15.12], [-3.84, 0.0, 17.04], [-5.76, -6.79, 17.04], [-5.76, -8.15, 18.96], [-3.84, 1.36, 18.96], [-3.86, 0.01, 20.85], [-5.74, -6.75, 20.84], [-5.76, -8.06, 22.76], [-3.82, 1.38, 22.74], [-3.76, 0.05, 24.66], [-6.0, -6.92, 24.82], [-9.61, -3.1, 7.83], [-3.85, -9.67, 7.23], [-3.84, -10.87, 9.28], [-9.61, -1.36, 9.37], [-9.61, -2.73, 11.3], [-3.84, -9.53, 11.26], [0.0, 0.0, 13.19], [-9.61, -1.36, 13.19], [-9.61, -2.72, 15.12], [-3.84, -9.51, 15.12], [0.0, 0.0, 17.04], [-9.61, -1.36, 17.04], [-9.61, -2.72, 18.96], [-3.84, -9.51, 18.96], [-11.5, -5.38, 20.93], [-9.63, -1.44, 20.98], [-9.54, -2.82, 22.98], [-3.89, -9.48, 22.91], [-4.68, -9.97, 25.11], [-8.92, -2.5, 25.37], [-7.69, 0.17, 37.42], [-4.81, -0.74, 37.61], [-5.77, 1.08, 35.48], [-6.73, -1.64, 35.47], [-7.69, 0.17, 35.36], [-7.69, 0.17, 33.32], [-4.81, -0.73, 33.33], [-5.79, 1.06, 31.23], [-6.72, -1.64, 31.18], [-7.7, 0.15, 31.22], [-7.73, 0.22, 29.1], [-4.8, -0.74, 29.03], [-5.55, 0.93, 26.67], [-6.88, -1.7, 26.78], [-7.67, 0.19, 27.14], [-9.61, -5.26, 37.42], [-6.73, -6.17, 37.61], [-7.69, -4.36, 35.48], [-8.65, -7.07, 35.47], [-9.62, -5.26, 35.36], [-9.61, -5.26, 33.32], [-6.73, -6.17, 33.33], [-7.68, -4.36, 31.2], [-8.66, -7.07, 31.26], [-9.61, -5.25, 31.26], [-9.63, -5.33, 29.19], [-6.74, -6.16, 29.06], [-7.89, -4.23, 26.96], [-8.41, -7.0, 26.64], [-9.64, -5.35, 27.2], [-3.85, -7.07, 37.42], [-8.65, -2.55, 37.61], [-9.62, -0.74, 35.48], [-10.57, -3.45, 35.47], [-3.85, -7.07, 35.36], [-3.85, -7.08, 33.32], [-8.65, -2.55, 33.33], [-9.62, -0.73, 31.23], [-10.58, -3.45, 31.23], [-3.86, -7.07, 31.26], [-3.89, -7.02, 29.19], [-8.7, -2.53, 29.12], [-9.73, -0.68, 26.8], [-10.6, -3.49, 26.94], [-3.87, -7.08, 27.19], [-5.77, -3.45, 37.42], [-2.89, -4.36, 37.61], [-3.85, -2.55, 35.48], [-4.81, -5.26, 35.47], [-5.77, -3.45, 35.36], [-5.77, -3.45, 33.32], [-2.89, -4.36, 33.33], [-3.84, -2.55, 31.22], [-4.81, -5.25, 31.24], [-5.77, -3.44, 31.22], [-5.71, -3.46, 29.11], [-2.9, -4.34, 29.06], [-3.95, -2.33, 26.63], [-5.07, -5.36, 26.68], [-5.86, -3.46, 27.12], [-1.93, -1.64, 37.42], [-6.73, 2.89, 37.61], [-7.69, 4.7, 35.48], [-8.65, 1.99, 35.47], [-1.93, -1.64, 35.36], [-1.93, -1.64, 33.32], [-6.73, 2.89, 33.33], [-7.68, 4.69, 31.26], [-8.65, 1.96, 31.26], [-1.93, -1.64, 31.27], [-1.82, -1.72, 29.2], [-6.72, 2.86, 29.1], [-7.54, 4.47, 26.73], [-8.63, 2.03, 26.62], [-1.93, -1.68, 27.3], [-3.85, 1.98, 37.42], [-4.81, -9.79, 37.61], [-5.77, -7.98, 35.48], [-2.89, 0.17, 35.47], [-3.85, 1.98, 35.36], [-3.85, 1.98, 33.32], [-4.81, -9.79, 33.33], [-5.79, -7.97, 31.22], [-2.9, 0.17, 31.19], [-3.86, 1.98, 31.24], [-3.92, 2.02, 29.16], [-4.78, -9.81, 29.15], [-5.7, -8.06, 26.92], [-2.7, 0.2, 26.99], [-3.78, 1.98, 27.2]], "largest_force_eV_per_A": 0.078}, "notes_on_the_results": {"known_limit": "The crystals have begun to react or mix, which the values include, where atoms have lost at least half of their shortest bonds to their own crystal and are bonded to the other: 1 P of GaP (from Ga to Ti) and 1 Ga of GaP (from P to Ti). Against measurements of liquid metals on crystals with a gap, this method's works of separation did worse than predicting no change. They are those of ideal, clean faces, and can be many times the measured ones, above all on diamond, SiC and nitrides. Our DFT code often warns that a k-mesh, which is shifted off Γ, lacks the crystal's symmetry. For 107 bulk crystals with that warning, the HSE06 gaps were within 0.1 eV of VASP's. Its effect on the slabs is untested.", "warnings": ["The joined cell has rearranged, moving an atom of P in GaP by 1.5 Å, and another search could end elsewhere."]}, "run_times": ["structure search with the learned potential PET-MAD and D3 (190 atoms): 611 s on 16 vCPUs (AMD EPYC).", "r²SCAN+rVV10 potentials and edges of a bulk crystal in our DFT code (2 atoms): 3 s on 16 vCPUs (AMD EPYC).", "HSE06 band edges of a bulk crystal in our DFT code (2 atoms): 8 s on 16 vCPUs (Intel Xeon).", "r²SCAN+rVV10 relaxation of a slab in our DFT code, 5 runs (90 to 190 atoms): 55 to 627 s each on 16 vCPUs (AMD EPYC, Intel Xeon).", "r²SCAN+rVV10 single point of a slab in our DFT code, 2 runs (190 atoms): 277 to 538 s each on 60 vCPUs (AMD EPYC).", "r²SCAN+rVV10 single point of a slab in our DFT code, 3 runs (90 to 100 atoms): 72 to 146 s each on 16 vCPUs (Intel Xeon)."]}